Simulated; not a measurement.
{"reaction": "Al(CH3)2Cl + Si2H6 → AlH(CH3)Cl + CH3SiH2SiH3", "what": "Exchange of ligands in the gas: CH3 on Al changes places with H on the Si of Si2H6.", "about": "One reaction of two uncharged molecules in the gas. The first is a precursor for atomic layer or chemical vapour deposition, a fragment of one or the product of its earlier exchanges, and the other a co-reactant, etchant, by-product or radical that it may meet. Such reactions run where doses overlap, and are only analogues of those on a surface. The reaction was listed by rule, so the same pair may react faster in another way, and its molecules may never have been made. Each is taken as a monomer, though some, such as BH3 and many of Al's, dimerise. Formulas show which atoms are joined, and no multiple bonds.", "method": {"program": "PySCF 2.15.1, in Gaussian basis sets with density fitting. Elements beyond Kr have scalar-relativistic core potentials, and lighter ones no relativity.", "search": "The learned potential OrbMol-v2 searched each molecule's shapes, conformers and spins. It sought the path from random guesses with the bonds half made, and by drawing the free molecules together, and followed each saddle down on both sides. Isomers of one complex are taken to interconvert freely.", "structures": "The lowest few forms of each molecule and the lowest path's saddles were relaxed in ωB97X-D3(BJ), in def2-TZVP with def2-SVP on C and H. So were that path's intermediates, and the reactants' complex and the deepest one where the potential binds them by over 34 kJ/mol, in one whole spin. That functional also gave the harmonic vibrations (by finite differences), the dipoles, the Mayer bond orders and the Hirshfeld charges, whose free atoms are spherical, spin-restricted Hartree–Fock ones.", "energies": "Single points on those structures in def2-TZVPD, with no counterpoise correction. ωB97M-V is the main method, and each molecule has the spin that is lowest in it. Open shells are unrestricted, and so is a singlet saddle, pair's complex or molecule with a partly filled d shell, where ωB97X-D3(BJ) finds that lower. Those states were tested for stability only in that functional, from which the others start. The d⁰ molecules of Cr, Ru and Os were tested too, unless a doubt says otherwise, but are taken as open shells only where all four functionals prefer that by 8 kJ/mol or more, since exact exchange favours it. Other singlet molecules are restricted and untested. r²SCAN has no exact exchange, and usually puts barriers too low. Spin–orbit coupling is left out, but for the levels of free O, OH and halogen atoms, which are from separate first-order PBE0 runs in our DFT code.", "CCSD(T)": "On restricted Hartree–Fock orbitals with a frozen core, in def2-TZVPP, plus MP2's change on going to def2-QZVPP. It isn't extrapolated to a complete basis. Transition metals' outer s and p shells, and the d shells of Ga to Br and In to I, are correlated in these valence bases with no counterpoise correction, which overbinds their saddles and complexes (by up to 26 kJ/mol, or 39%, in a few tests in MP2).", "thermal_terms": "Ideal gases at 1 bar, of rigid rotors with unscaled harmonic vibrations, each in one conformer. The entropy of modes under about 100 cm⁻¹ is damped by Grimme's formula. All the methods share these terms.", "rates": "Transition-state theory from the free reactants over each saddle, with Eckart's tunnelling. That is in series with their meeting, as hard spheres 5 Å across, and with the products' parting, by detailed balance with such a meeting (or for a single product, with its falling apart at kT/h). They're forward rates, in the limit of high pressure, with any complex in a steady state. An error of 10 kJ/mol changes one eightfold at 300 °C. The shared entropies' error can be tenfold too, and isn't in the spread."}, "known_errors": ["Against measurements on small molecules, ωB97M-V missed three of our five marks. Its reaction enthalpies are off by 7 kJ/mol on average (8%) in 27 cases with no transition metal, which passed, and by 20 (24%) in 14 with one, which missed. Its 16 rates of abstraction are off threefold on average, which passed. Its 12 other rates are off twentyfold, and their changes between like cases by 106%, which missed. The worst are its only two of transition metals: Ti(NMe2)4 with NH3 is ten million times too slow, for no known reason, and Fe(CO)4 with H2, which changes spin, 20,000 times too fast. Its 20 activation energies are off by 7 kJ/mol (42%), which missed. In that order CCSD(T), which lacks that Ti case, is off by 6%, 16%, elevenfold, eightfold and 21%. Four more cases have no calculated rate. Nearly all the rates are of silanes and germanes, and none is of Mo, W, Ru, Rh or Ir, nor of an exchange between centres, a silylation, an addition to an oxo or a transfer of O.", "In 47 random cases with a rate, most of them small, a separate search from other random starts gave one over ten times higher in 1 (2%), by 300,000 times, and over ten times lower in 2.", "DFT refines only the potential's lowest saddle for a stage, unless that fails. "], "molecules": {"Al(CH3)2Cl": {"spin": "singlet", "reacting_bonds": ["Al–C 1.94 Å, order 1.10"], "charges_e": ["Al +0.58"], "dipole_D": 2.18, "symmetry_number": 2}, "Si2H6": {"spin": "singlet", "reacting_bonds": ["Si–H 1.49 Å, order 0.95"], "charges_e": ["Si +0.20"], "dipole_D": 0.0, "symmetry_number": 6}, "AlH(CH3)Cl": {"spin": "singlet", "reacting_bonds": ["Al–H 1.58 Å, order 0.95"], "charges_e": ["Al +0.55"], "dipole_D": 1.95, "symmetry_number": 1}, "CH3SiH2SiH3": {"spin": "singlet", "reacting_bonds": ["Si–C 1.88 Å, order 1.11"], "charges_e": ["Si +0.23"], "dipole_D": 0.92, "symmetry_number": 1}}, "reaction_enthalpy_at_298_K_kJ_mol": {"ωB97M-V": 9.3, "PW6B95-D3(BJ)": 9.5, "PBE0-D3(BJ)": 8.7, "r²SCAN-D4": 10.7, "CCSD(T)": 9.5, "range": "2.0 kJ/mol, 21% of their mean size", "signs": "agree"}, "of_which_zero_point_kJ_mol": 1.3, "reaction_entropy_at_298_K_J_mol_K": 10.8, "ωB97M-V_reaction_free_energy_at_1_bar_kJ_mol": {"100 °C": 5.1, "200 °C": 3.7, "300 °C": 2.4, "400 °C": 1.0}, "paths": [{"whole_spin": "singlet", "tries": 128, "path": "The lowest found. A lower one may exist.", "stages": [{"saddle_between": "the reactants' complex and the products' complex, by descents on the potential, whose saddle is like this one", "imaginary_mode_cm-1": "351i", "enthalpy_over_the_free_reactants_at_298_K_kJ_mol": {"ωB97M-V": 94.7, "PW6B95-D3(BJ)": 83.5, "PBE0-D3(BJ)": 79.6, "r²SCAN-D4": 82.4, "CCSD(T)": 99.1, "range": "19.5 kJ/mol, 22% of their mean size", "signs": "agree"}, "of_which_zero_point_kJ_mol": 11.3, "entropy_at_298_K_J_mol_K": -184.4, "parting": ["Al–C 2.06 Å, order 0.66", "Si–H 1.71 Å, order 0.41"], "forming": ["Al–H 1.65 Å, order 0.48", "Si–C 2.26 Å, order 0.53"], "other_bonds_between_the_two": ["Al–Si 2.60 Å, order 0.29"], "charge_on_the_first_reactants_atoms_e": 0.03, "structure_Å": "Al 0.00 0.00 0.00; C -1.72 -0.85 0.26; H -2.12 -0.64 1.26; H -1.64 -1.95 0.17; H -2.46 -0.51 -0.48; C -0.19 2.05 0.00; H 0.59 2.82 0.10; H -1.11 2.51 -0.38; H -0.40 1.77 1.05; Cl 1.69 -0.44 1.19; Si 0.77 1.51 -1.98; H 0.51 -0.13 -1.56; H 0.38 2.94 -2.20; H 0.42 0.95 -3.32; Si 3.06 1.44 -1.58; H 3.58 0.05 -1.59; H 3.38 2.11 -0.30; H 3.71 2.20 -2.69"}], "lowest_complexes_found": [{"what": "the products' complex", "enthalpy_over_the_free_reactants_at_298_K_kJ_mol": {"ωB97M-V": -20.4, "PW6B95-D3(BJ)": -25.1, "PBE0-D3(BJ)": -25.0, "r²SCAN-D4": -20.2, "range": "4.9 kJ/mol, 22% of their mean size", "signs": "agree"}, "entropy_at_298_K_J_mol_K": -154.5, "parting": ["Al–C 3.96 Å, order 0.00", "Si–H 3.72 Å, order 0.00"], "forming": ["Al–H 1.58 Å, order 0.96", "Si–C 1.86 Å, order 1.15"], "other_bonds_between_the_two": ["Al–Si 3.11 Å, order 0.13", "Al–H 1.90 Å, order 0.23"], "charge_on_the_first_reactants_atoms_e": 0.01}]}], "rates": {"°C": [100, 200, 300, 400], "log10_rate_constant_cm3_per_molecule_and_s": {"ωB97M-V": [-29.3, -26.3, -24.3, -22.9], "PW6B95-D3(BJ)": [-27.7, -25.0, -23.3, -22.0], "PBE0-D3(BJ)": [-27.1, -24.6, -22.9, -21.7], "r²SCAN-D4": [-27.5, -24.9, -23.2, -21.9], "CCSD(T)": [-29.9, -26.8, -24.7, -23.2], "range": [2.8, 2.2, 1.8, 1.5]}, "ωB97M-V_log10_chance_per_collision": [-19.8, -16.9, -15.0, -13.6], "ωB97M-V_limited_at_300_°C_by": "a saddle", "ωB97M-V_tunnelling_factor_at_the_highest_saddle": [1.1, 1.1, 1.0, 1.0]}, "run_times": ["search over shapes, conformers and spins, with the learned potential OrbMol-v2, 4 runs (7 to 11 atoms): 12 to 28 s each on 4 vCPUs (AMD EPYC, Intel Xeon).", "ωB97X-D3(BJ) relaxations and vibrations, and single points in four functionals, in PySCF, 4 runs (7 to 11 atoms): 58 to 149 s each on 4 vCPUs (AMD EPYC).", "search for a reaction's path, with the learned potential OrbMol-v2, 2 runs (18 atoms): 224 to 325 s each on 16 vCPUs (Intel Xeon).", "ωB97X-D3(BJ) saddle search and vibrations, and single points in four functionals, in PySCF (18 atoms): 596 s on 8 vCPUs (AMD EPYC).", "ωB97X-D3(BJ) relaxation of a complex, its vibrations, and single points in four functionals, in PySCF (18 atoms): 704 s on 8 vCPUs (AMD EPYC).", "CCSD(T) in a triple-zeta basis, and MP2 in that and a quadruple-zeta one, in PySCF (18 atoms): 3,860 s on 16 vCPUs (Intel Xeon).", "CCSD(T) in a triple-zeta basis, and MP2 in that and a quadruple-zeta one, in PySCF, 2 runs (10 to 11 atoms): 127 to 167 s each on 8 vCPUs (AMD EPYC).", "CCSD(T) in a triple-zeta basis, and MP2 in that and a quadruple-zeta one, in PySCF, 2 runs (7 to 8 atoms): 56 to 59 s each on 4 vCPUs (AMD EPYC)."]}